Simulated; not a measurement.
{"material": "Pm-3m LaZn(100) on Cmce Bi₂TeO₆(010)", "family": "metals on semiconductors and insulators", "design": {"substrate": "Bi2TeO6", "film": "LaZn", "fit": 1}, "method": "One abrupt interface between two stoichiometric slabs in vacuum, at 0 K, with the film strained to the substrate. Indices are on the axes of each space group's standard setting. Each crystal was relaxed beforehand in r²SCAN+rVV10 in VASP. The learned potential PET-MAD ranked its faces and endings, and with D3 chose the arrangement, and but for magnetic metals and some other magnets set the film's thinning and inner displacements and each slab's far face, which DFT holds as they are. r²SCAN+rVV10 in our DFT code (PAW, 480 eV, dipole correction) relaxed up to 6 Å on each side of the interface, and the same atoms of each slab alone, for up to three pairs of endings. The values are those of the pair with the highest work of separation less the cost of its two cuts, which is the potential's less what the bare slabs gain in DFT. Band edges are those of the unstrained bulk crystals in HSE06, plus any spin–orbit shift from r²SCAN in VASP, lined up by the atoms' potentials in each slab's middle, and followed to the interface along any field there.", "check_against_measurements": {"summary": "The barriers were compared with published measurements on 249 pairs, whatever face was measured and with a pair's two barriers related by its measured gap, and were 0.45 eV off for electrons and 0.53 for holes (root mean square), with the largest misses on wide gaps. Their differences between two substrates under one metal beat predicting none, though for electrons only narrowly without the gaps of over 5 eV, but those between two metals on one substrate didn't: they were 0.44 eV off against 0.38, though 70% of those measured at 0.2 eV or more had the right sign. The works were compared with those of 62 pairs, mostly from liquid drops on ceramics or glass and then raised by 28% (the median by which the solid metals' calculated surface energies exceed their liquids' measured surface tensions), and were 0.76 J/m² too high on average, most of all on nitrides, SiC and diamond, and their differences were worse than predicting none (1.04 against 0.54 J/m²). The dipole is unchecked. Where two metals' barriers were calculated to differ by 0.65 eV or more, the measured difference was typically a third of that, so a ranking of metals is the calculation's, and may not hold in real contacts. The 25 electron barriers that were calculated at 0.6 eV or less, with 1.5 eV or more for holes, were 0.5 eV too low on average. About a fifth of the library was added after this comparison: most of its magnets, ordered alloys and semimetals, every crystal of over 24 atoms, and those with Pr, Nd or a noble gas. Eleven electron barriers with those metals, seven of them Cr's, were then 0.77 eV off, or 0.43 without Cr on BN, which was 2.2 eV too low. Three more were stopped unfinished.", "properties": {"electron barrier": {"bar": "missed, with an error in a change of substrate of 0.63 eV, against a bar of 0.40 and 1.31 for predicting no change", "least_change_taken_as_resolved": "0.65 eV"}, "hole barrier": {"bar": "missed, with an error in a change of substrate of 0.80 eV, against a bar of 0.40 and 1.71 for predicting no change", "least_change_taken_as_resolved": "0.8 eV"}}, "failed": {"a barrier's change between two metals on one substrate": "an error of 0.44 eV, against a bar of 0.40 and 0.38 for predicting no change", "work of separation": "an error in a change of 1.04 J/m², against a bar of 0.45 and 0.54 for predicting no change"}}, "known_limit": "Against measurements of liquid metals on crystals with a gap, this method's works of separation did worse than predicting no change. They are those of ideal, clean faces, and can be many times the measured ones, above all on diamond, SiC and nitrides. Our DFT code often warns that a k-mesh, which is shifted off Γ, lacks the crystal's symmetry. For 107 bulk crystals with that warning, the HSE06 gaps were within 0.1 eV of VASP's. Its effect on the slabs is untested.", "warnings": ["Nothing tests how far the two crystals would react in time, or whether this interface could be grown. Other faces, endings or oxygen contents can give very different values."], "caution": "Some of these results are doubtful; see the notes after them.", "substrate": {"formula": "Bi2TeO6", "space_group": "Cmce", "lattice_lengths_A": [5.362, 16.491, 5.373], "face": "(010)", "cells_in_the_ending": 1, "outer_planes_before_relaxing": "O₂, Bi₂ at 1.3 Å, O₂ at 2.3 Å (the cut goes through a plane of O₄, and leaves it partly filled, with O₂)", "on_the_relaxed_bare_face": "each element's outermost atom lies at a depth of 0.0 Å for O, 1.0 Å for Bi and 4.1 Å for Te", "hse06_gap_eV": 2.97, "r2scan_rvv10_gap_without_spin_orbit_coupling_eV": 2.15, "spin_orbit_coupling_included": true, "bare_ionisation_energy_eV": 8.22, "bare_electron_affinity_eV": 5.25}, "film": {"formula": "LaZn", "space_group": "Pm-3m", "lattice_lengths_A": [3.736, 3.736, 3.736], "face": "(100)", "cells_in_the_ending": 1, "outer_planes_before_relaxing": "Zn, La at 1.9 Å", "on_the_relaxed_bare_face": "each element's outermost atom lies at a depth of 0.0 Å for Zn and 1.7 Å for La", "note": "The lattice lengths are the unstrained crystal's, and the bare levels the strained film's.", "bare_work_function_eV": 4.2}, "fit": "2 cells of LaZn(100) on 1 of Bi₂TeO₆(010), with [01-1] along [100], in 28.8 Å² and 70 atoms; the film is strained by +1.7% and +1.5% in the plane and −2.1% along its normal", "values": {"electron_barrier_eV": 0.5, "hole_barrier_eV": 2.47, "work_of_separation_J_per_m2": 3.54, "shortest_distance_across_A": 1.95, "interface_dipole_eV": -1.55}, "standard_errors": {"work_of_separation_J_per_m2": 0.02, "electron_barrier_eV": 0.15, "hole_barrier_eV": 0.15, "interface_dipole_eV": 0.51, "shortest_distance_across_A": 0.14}, "definitions": {"electron_barrier_eV": "The substrate's conduction edge less the Fermi level.", "hole_barrier_eV": "The Fermi level less the substrate's valence edge.", "work_of_separation_J_per_m2": "The energy to part the interface into two relaxed slabs, with the film still strained.", "shortest_distance_across_A": "The shortest distance between an atom of the substrate and one of the film.", "interface_dipole_eV": "How far joining raises the film's levels against the substrate's, from where a common vacuum level puts them.", "standard_errors": "Rough allowances for tied endings, a field in a slab, charge in r²SCAN's bands or a semimetal's gap on the k-mesh. They aren't statistical, and leave out the method's own error."}, "search": ["the learned potential PET-MAD, with D3's dispersion, relaxed 32 placings of 2 pairs of endings, and has a work of separation of 3.43 J/m² for this one", "Bi₂TeO₆ ends, before relaxing and in one cell of its face, in O₂, Bi₂ at 1.3 Å, O₂ at 2.3 Å (the cut goes through a plane of O₄, and leaves it partly filled, with O₂)", "LaZn ends, before relaxing and in one cell of its face, in Zn, La at 1.9 Å"], "other_endings": ["in the same DFT with LaZn ending in La, Zn at 1.9 Å, which ranks 0.03 J/m² behind: electron barrier 0.19 eV, hole barrier 2.78 eV, dipole −2.57 eV and work of separation 3.51 J/m², with a bare work function of 2.88 eV for LaZn and La–O nearest across (its joined cell's furthest atom, of Bi, moved 0.47 Å; less sure, for a field in a slab)", "another pair of endings ties with the first, in this ranking or in the potential's alone, so its values could have come first"], "bonding": "shortest distance across 1.95 Å (Zn–O, the film's atom first); contacts within 1.17 times their covalent radii and 0.7 Å of both atoms' shortest: Zn–O 13.9 per nm² at 1.95–2.10 Å, La–O 13.9 per nm² at 2.22–2.51 Å", "structure": {"cell_A": [[5.362, 0.0, 0.0], [0.0, 5.373, 0.0], [0.0, 0.0, 51.2]], "symbols": "O O Bi Bi O O O O Te Te O O O O Bi Bi O O O O Bi Bi O O O O Te Te O O O O Bi Bi O O O O Bi Bi O O O O Te Te O O O O Bi Bi O O La Zn La Zn La Zn La Zn La Zn La Zn La Zn La Zn", "substrate_atoms": 54, "positions_from_the_learned_potential_A": [[3.95, 1.72, 6.51], [1.27, 0.97, 6.52], [2.91, 0.31, 7.56], [0.22, 2.38, 7.57], [2.53, 2.12, 8.84], [5.21, 0.56, 8.84], [4.23, 3.77, 10.16], [1.54, 4.29, 10.15], [2.64, 2.68, 10.65], [5.32, 0.0, 10.65], [1.06, 1.59, 11.11], [3.74, 1.1, 11.11], [2.68, 3.08, 12.48], [5.36, 4.98, 12.48], [2.68, 5.32, 13.5], [5.36, 2.74, 13.5], [1.34, 4.03, 14.77], [4.02, 4.03, 14.77], [1.34, 1.34, 14.8], [4.02, 1.34, 14.8], [0.0, 0.05, 16.07], [2.68, 2.63, 16.07], [5.36, 2.29, 17.09], [2.68, 0.39, 17.09], [1.34, 4.03, 18.47], [4.02, 4.03, 18.47], [5.36, 2.69, 18.91], [2.68, 0.0, 18.91], [4.02, 1.34, 19.35], [1.34, 1.34, 19.35], [5.36, 3.08, 20.73], [2.68, 4.98, 20.73], [5.36, 5.32, 21.74], [2.68, 2.74, 21.74], [4.02, 4.03, 23.01], [1.34, 4.03, 23.01], [4.02, 1.34, 23.05], [1.34, 1.34, 23.05], [2.68, 0.05, 24.32], [0.0, 2.63, 24.32], [2.68, 2.29, 25.33], [5.36, 0.39, 25.33], [4.44, 3.66, 26.69], [1.87, 4.45, 26.81], [2.75, 2.77, 27.15], [0.03, 5.33, 27.14], [1.16, 1.98, 27.84], [3.74, 1.21, 27.77], [3.17, 3.43, 29.08], [0.34, 4.46, 30.19], [2.24, 0.11, 29.55], [4.93, 2.47, 30.07], [1.39, 3.16, 32.6], [4.1, 3.09, 32.12], [0.05, 1.87, 44.69], [0.05, 4.56, 43.08], [0.05, 1.87, 41.23], [0.05, 4.56, 39.48], [0.05, 1.87, 37.65], [0.07, 4.6, 35.85], [5.36, 1.94, 33.87], [0.12, 4.84, 32.1], [2.74, 4.55, 44.69], [2.74, 1.87, 43.08], [2.73, 4.56, 41.23], [2.73, 1.87, 39.48], [2.73, 4.56, 37.65], [2.72, 1.85, 35.83], [2.82, 4.46, 33.69], [2.57, 1.64, 31.97]], "relaxed_positions_A": [[3.95, 1.72, 6.51], [1.27, 0.97, 6.52], [2.91, 0.31, 7.56], [0.22, 2.38, 7.57], [2.53, 2.12, 8.84], [5.21, 0.56, 8.84], [4.23, 3.77, 10.16], [1.54, 4.29, 10.15], [2.64, 2.68, 10.65], [5.32, 0.0, 10.65], [1.06, 1.59, 11.11], [3.74, 1.1, 11.11], [2.68, 3.08, 12.48], [5.36, 4.98, 12.48], [2.68, 5.32, 13.5], [5.36, 2.74, 13.5], [1.34, 4.03, 14.77], [4.02, 4.03, 14.77], [1.34, 1.34, 14.8], [4.02, 1.34, 14.8], [0.0, 0.05, 16.07], [2.68, 2.63, 16.07], [5.36, 2.29, 17.09], [2.68, 0.39, 17.09], [1.34, 4.03, 18.47], [4.02, 4.03, 18.47], [5.36, 2.69, 18.91], [2.68, 0.0, 18.91], [4.02, 1.34, 19.35], [1.34, 1.34, 19.35], [5.36, 3.08, 20.73], [2.68, 4.98, 20.73], [5.36, 5.32, 21.74], [2.68, 2.74, 21.74], [4.02, 4.03, 23.01], [1.34, 4.03, 23.01], [4.02, 1.34, 23.05], [1.34, 1.34, 23.05], [2.68, 0.05, 24.32], [0.0, 2.63, 24.32], [2.68, 2.29, 25.33], [5.36, 0.39, 25.33], [4.37, 3.72, 26.63], [1.82, 4.44, 26.73], [2.73, 2.79, 27.14], [0.03, 5.33, 27.15], [1.12, 2.01, 27.76], [3.74, 1.25, 27.75], [3.15, 3.47, 29.04], [0.34, 4.38, 30.23], [2.21, 0.11, 29.58], [4.89, 2.42, 30.08], [1.45, 3.09, 32.6], [4.15, 2.93, 32.15], [0.14, 1.72, 44.73], [0.14, 4.41, 43.13], [0.13, 1.73, 41.27], [0.14, 4.42, 39.52], [0.14, 1.73, 37.69], [0.18, 4.39, 35.93], [5.44, 1.85, 33.92], [0.21, 4.73, 32.15], [2.82, 4.41, 44.73], [2.82, 1.73, 43.13], [2.81, 4.41, 41.27], [2.82, 1.73, 39.52], [2.82, 4.42, 37.69], [2.75, 1.77, 35.83], [2.87, 4.31, 33.8], [2.64, 1.51, 32.12]], "largest_force_eV_per_A": 0.077}, "notes_on_the_results": {"warnings": ["Bi₂TeO₆'s bare levels, and so the dipole, are those of its partly filled plane, and may be far from a real surface's. So may the line-up, where the crystals hardly bond.", "The joined cell has rearranged, moving an atom of O in Bi₂TeO₆ by 1.6 Å, and another search could end elsewhere.", "The crystals have begun to react or mix, and the values include that. These atoms have lost at least half of their shortest bonds to their own crystal, and are bonded to the other: 1 O of Bi₂TeO₆ (from Te to Zn) and 2 O of Bi₂TeO₆ (from Bi to Zn)."]}, "run_times": ["structure search with the learned potential PET-MAD and D3 (70 atoms): 306 s on 16 vCPUs (AMD EPYC).", "r²SCAN+rVV10 potentials and edges of a bulk crystal in our DFT code (18 atoms): 8 s on 16 vCPUs (AMD EPYC).", "HSE06 band edges of a bulk crystal in our DFT code (18 atoms): 26 s on 16 vCPUs (Intel Xeon).", "r²SCAN+rVV10 relaxation of a slab in our DFT code, 2 runs (54 to 70 atoms): 115 to 296 s each on 16 vCPUs (Intel Xeon).", "r²SCAN+rVV10 single point of a slab in our DFT code, 2 runs (54 to 70 atoms): 45 to 149 s each on 16 vCPUs (AMD EPYC, Intel Xeon).", "r²SCAN+rVV10 relaxation of a slab in our DFT code, 3 runs (16 to 70 atoms): 100 to 858 s each on 16 vCPUs (AMD EPYC, Intel Xeon).", "r²SCAN+rVV10 single point of a slab in our DFT code, 3 runs (16 to 70 atoms): 54 to 480 s each on 16 vCPUs (AMD EPYC, Intel Xeon)."]}